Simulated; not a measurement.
{"formula": "Ba3B2S6", "space_group": "C2/c", "property": "Raman spectrum", "method": {"name": "harmonic modes at Γ, from force constants by displacements in r²SCAN+rVV10, and Born charges and Raman tensors by perturbation theory in r²SCAN, with Placzek's formula for a powder's areas at 532 nm and 300 K, off resonance", "program": "The DFT code, with our own scripts for the modes, their symmetries and their areas", "known_error": "In our tests on 40 insulators, half of 110 measured Raman lines were met within 1.4%, and nine in ten within 7%; the line of largest area was the one that is measured strongest in 8 of 10 crystals (whose spectra we took from memory), and no efficiency was set against a measured one."}, "notes": ["Strongest means of largest area. Widths aren't calculated, and a narrow line may stand taller.", "Only a few kinds of bond are examined in naming a mode's motion, so it may also stretch others.", "The remaining notes are on the crystal's structure and ground state.", "The gap in r²SCAN+rVV10 is typically 20 to 30% too narrow, by our tests."], "caution": "Some of these results are doubtful; see the notes after them.", "values": {"lines_allowed_by_symmetry": 33, "strongest_line_cm-1": 444, "strongest_line_percent_of_area": 16, "strongest_line_efficiency_1e-9_per_cm_per_sr": 110, "total_efficiency_1e-9_per_cm_per_sr": 700, "lines": [{"frequency_cm-1": 40, "symmetry": "Ag", "area_percent_of_strongest": null, "kinetic_energy_and_motion": "Ba 64%, S 32%"}, {"frequency_cm-1": 44, "symmetry": "Bg", "area_percent_of_strongest": null, "kinetic_energy_and_motion": "Ba 76%, S 21%"}, {"frequency_cm-1": 60, "symmetry": "Bg", "area_percent_of_strongest": 1, "kinetic_energy_and_motion": "Ba 82%, S 16%"}, {"frequency_cm-1": 61, "symmetry": "Ag", "area_percent_of_strongest": 35, "kinetic_energy_and_motion": "Ba 78%, S 20%"}, {"frequency_cm-1": 64, "symmetry": "Bg", "area_percent_of_strongest": 15, "kinetic_energy_and_motion": "Ba 83%, S 17%"}, {"frequency_cm-1": 68, "symmetry": "Ag", "area_percent_of_strongest": 8, "kinetic_energy_and_motion": "Ba 81%, S 18%"}, {"frequency_cm-1": 82, "symmetry": "Bg", "area_percent_of_strongest": 4, "kinetic_energy_and_motion": "Ba 83%, S 16%"}, {"frequency_cm-1": 94, "symmetry": "Ag", "area_percent_of_strongest": 8, "kinetic_energy_and_motion": "Ba 85%"}, {"frequency_cm-1": 95, "symmetry": "Bg", "area_percent_of_strongest": 2, "kinetic_energy_and_motion": "Ba 84%, S 15%"}, {"frequency_cm-1": 123, "symmetry": "Ag", "area_percent_of_strongest": 52, "kinetic_energy_and_motion": "S 66%, Ba 30%"}, {"frequency_cm-1": 125, "symmetry": "Bg", "area_percent_of_strongest": 2, "kinetic_energy_and_motion": "S 77%; shifts BS₃ groups"}, {"frequency_cm-1": 134, "symmetry": "Ag", "area_percent_of_strongest": 57, "kinetic_energy_and_motion": "S 76%, Ba 20%"}, {"frequency_cm-1": 142, "symmetry": "Ag", "area_percent_of_strongest": 25, "kinetic_energy_and_motion": "S 78%; shifts BS₃ groups"}, {"frequency_cm-1": 142, "symmetry": "Bg", "area_percent_of_strongest": 48, "kinetic_energy_and_motion": "S 79%, Ba 16%"}, {"frequency_cm-1": 144, "symmetry": "Bg", "area_percent_of_strongest": 64, "kinetic_energy_and_motion": "S 80%, Ba 18%; turns BS₃ groups"}, {"frequency_cm-1": 145, "symmetry": "Ag", "area_percent_of_strongest": 42, "kinetic_energy_and_motion": "S 85%"}, {"frequency_cm-1": 154, "symmetry": "Bg", "area_percent_of_strongest": 28, "kinetic_energy_and_motion": "S 83%; turns BS₃ groups"}, {"frequency_cm-1": 163, "symmetry": "Ag", "area_percent_of_strongest": 17, "kinetic_energy_and_motion": "S 87%; turns BS₃ groups"}, {"frequency_cm-1": 168, "symmetry": "Bg", "area_percent_of_strongest": 19, "kinetic_energy_and_motion": "S 73%, Ba 21%"}, {"frequency_cm-1": 173, "symmetry": "Ag", "area_percent_of_strongest": 25, "kinetic_energy_and_motion": "S 90%; turns BS₃ groups"}, {"frequency_cm-1": 186, "symmetry": "Bg", "area_percent_of_strongest": 2, "kinetic_energy_and_motion": "S 88%; turns BS₃ groups"}, {"frequency_cm-1": 268, "symmetry": "Ag", "area_percent_of_strongest": 16, "kinetic_energy_and_motion": "S 97%; bends BS₃ groups"}, {"frequency_cm-1": 278, "symmetry": "Bg", "area_percent_of_strongest": 12, "kinetic_energy_and_motion": "S 97%; bends BS₃ groups"}, {"frequency_cm-1": 301, "symmetry": "Bg", "area_percent_of_strongest": "<1", "kinetic_energy_and_motion": "S 95%; bends BS₃ groups"}, {"frequency_cm-1": 304, "symmetry": "Ag", "area_percent_of_strongest": 24, "kinetic_energy_and_motion": "S 96%; bends BS₃ groups"}, {"frequency_cm-1": 444, "symmetry": "Ag", "area_percent_of_strongest": 100, "kinetic_energy_and_motion": "S 100%; stretches B–S symmetrically"}, {"frequency_cm-1": 444, "symmetry": "Bg", "area_percent_of_strongest": "<1", "kinetic_energy_and_motion": "S 100%; stretches B–S symmetrically"}, {"frequency_cm-1": 469, "symmetry": "Bg", "area_percent_of_strongest": 2, "kinetic_energy_and_motion": "B 89%; bends BS₃ groups"}, {"frequency_cm-1": 472, "symmetry": "Ag", "area_percent_of_strongest": 1, "kinetic_energy_and_motion": "B 88%; bends BS₃ groups"}, {"frequency_cm-1": 783, "symmetry": "Bg", "area_percent_of_strongest": 6, "kinetic_energy_and_motion": "B 84%, S 16%; stretches B–S antisymmetrically"}, {"frequency_cm-1": 783, "symmetry": "Ag", "area_percent_of_strongest": "<1", "kinetic_energy_and_motion": "B 84%, S 16%; stretches B–S antisymmetrically"}, {"frequency_cm-1": 849, "symmetry": "Ag", "area_percent_of_strongest": 5, "kinetic_energy_and_motion": "B 85%; stretches B–S antisymmetrically"}, {"frequency_cm-1": 862, "symmetry": "Bg", "area_percent_of_strongest": 2, "kinetic_energy_and_motion": "B 85%, S 15%; stretches B–S antisymmetrically"}], "optical_modes_by_where_symmetry_allows_them": {"Raman": "16Ag + 17Bg", "infrared": "15Au + 15Bu"}, "mean_electronic_permittivity": 4.19}, "structure": {"cell": {"a": 10.738, "b": 6.823, "c": 16.043, "beta": 100.79}, "sites": [["Ba", "4e", 0, 0.0179, 0.25], ["Ba", "8f", 0.1631, 0.4867, 0.5872], ["B", "8f", 0.1382, 0.3989, 0.8652], ["S", "8f", 0.0774, 0.2087, 0.9286], ["S", "8f", 0.1117, 0.3451, 0.3909], ["S", "8f", 0.2192, 0.316, 0.7818]], "relaxed_in": "r²SCAN+rVV10", "starting_structure": "a guess, made by putting other elements into another crystal's structure, and relaxing or resizing it with learned potentials"}, "ground_state": {"method": "r²SCAN+rVV10", "program": "dft", "energy_above_hull_meV_per_atom": 11, "magnetic_order": "none"}, "notes_on_the_results": {"notes": ["Its lines under 50 cm⁻¹ aren't counted among the strongest, in the shares or in the efficiencies. They lie close to the laser's own line, and their areas go nearly as the inverse square of an unsure frequency. As calculated, and in percent of the strongest line above 50 cm⁻¹, those areas are 14 at 40 and 2 at 44 cm⁻¹.", "In the vibration at 444 cm⁻¹, with the largest move of an atom taken as 0.1 Å, the first-order changes of length include +0.09 to +0.11 Å for B–S (1.82 to 1.84 Å long, and changing most at 1.84) and −0.06 to +0.02 Å for Ba–S (3.17 to 3.35 Å long, and changing most at 3.28).", "For the three strongest lines above 50 cm⁻¹, the sites with at least 15% of the kinetic energy are: S2 (34%), S3 (33%) and S1 (33%) in the Ag line at 444 cm⁻¹; S3 (38%) and S2 (30%) in the Bg line at 144 cm⁻¹; S3 (43%), S1 (19%) and Ba2 (17%) in the Ag line at 134 cm⁻¹. An element's sites are numbered in the structure's order.", "With a least direct gap of only 2.44 eV in r²SCAN+rVV10, the Raman strengths are rough, and in our test a gap of 1.2 eV gave ZnO the wrong strongest line. They grow fast as a gap narrows, so any error in the gap shows in them, and a laser of 2.33 eV that is near the real gap, or above it, gives other strengths, by resonance.", "A separate calculation of its harmonic spectrum, by frozen waves, found no imaginary mode at its own wavevectors."]}, "run_times": {"this_property": ["r²SCAN+rVV10 finite-difference Γ-point phonons with their ground state (22 atoms, 30 k-points): 5.2 min on 16 vCPUs (Intel Xeon).", "r²SCAN DFPT permittivity and Born charges with their ground state (22 atoms, 30 k-points, further k-points of its own for the field's response): 29 s on 16 vCPUs (AMD EPYC).", "r²SCAN DFPT Raman tensors and χ⁽²⁾ with their ground state (22 atoms, 32 k-points, further k-points of its own for the field's response): 6.4 min on 16 vCPUs (Intel Xeon).", "Together these used 3.2 vCPU-hours."]}}